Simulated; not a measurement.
{"formula": "Li6MnSe4", "space_group": "P6_3mc", "property": "Bader charges", "method": {"name": "r²SCAN, with Bader's analysis of the density", "program": "our DFT code", "known_error": "In our tests on over 100 crystals, our DFT code's and VASP's mean charges of an element differed by 0.01 e in the median, and by about 0.3 e at most, in perchlorates, where our DFT code's match a calculation with all the electrons."}, "notes": ["A Bader charge is not an oxidation state: in a salt it's usually smaller, and in an alloy it also counts how the atoms share the space.", "Our own script averages the atoms' charges, and gives any maximum of the density on a bond between two like atoms of a non-metal or metalloid to those atoms.", "The remaining notes are on the crystal's structure and ground state.", "r²SCAN can choose the wrong magnetic order, or give one to a crystal that really has none."], "caution": "The crystal's structure or ground state is in some doubt; see the notes after the results.", "structure": {"cell": {"a": 8.539, "c": 6.664}, "sites": [["Li", "6c", 0.1513, 0.8487, 0], ["Li", "6c", 0.4602, 0.5398, 0.3636], ["Mn", "2b", "1/3", "2/3", 0.7298], ["Se", "2b", "1/3", "2/3", 0.1022], ["Se", "6c", 0.1748, 0.8252, 0.609]], "relaxed_in": "r²SCAN", "starting_structure": "a guess, made by putting other elements into another crystal's structure, and relaxing or resizing it with learned potentials"}, "values": {"mean_charges_e": {"Li": 0.89, "Mn": 0.97, "Se": -1.58}, "mean_basin_volumes_Å3": {"Li": 4.0, "Mn": 14.0, "Se": 43.1}}, "ground_state": {"method": "r²SCAN", "program": "our DFT code", "energy_above_hull_meV_per_atom": 59, "magnetic_order": "antiferromagnetic"}, "notes_on_the_results": {"notes": ["The remaining notes are on the crystal's structure and ground state.", "Another structure of this formula, one built by analogy in space group P4_2/nmc, lies 47 meV per atom below the crystal.", "Without a U, the gap in r²SCAN of a compound with moments on an open d shell can be several times too narrow."]}, "run_times": {"this_property": ["Our DFT code, r²SCAN single point with Bader charges (44 atoms, 108 k-points, spin-polarised): 2.8 min on 16 vCPUs (Intel Xeon)."]}}